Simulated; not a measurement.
{"property": "nucleation of a metal on a surface: a small cluster, flat against heaped", "metal": "Ir", "atoms": 5, "substrate": "monolayer h-BN", "series": ["Ir clusters on monolayer h-BN, by the number of atoms", "Clusters of 5 atoms on monolayer h-BN, by the metal", "Clusters of 5 Ir atoms, by the substrate"], "slab": "It's one free-standing layer. Its cell has 50 atoms.", "method": "Plane-wave PAW DFT, with a dipole correction, a 2×2 k-mesh and 0.03 eV of Gaussian smearing, from which the energies are extrapolated to none. r²SCAN+rVV10 (cutoff 570 eV) chose the structures. PBEsol (510 eV) and rev-vdW-DF2 (510 eV) relaxed those again wherever they give a value, with no wider search. Each of these has its own lattice constant. In the DFT code each final energy had a search for lower electronic states with collinear spins, which doesn't try every magnetic order. There is no spin–orbit, zero-point or thermal term, and no vibrations were calculated. The free atom is in each method's lowest state, which needn't be the real atom's.", "search": "The learned potentials PET-MAD-S v1.6.0 and PET-OMat-S v1.0.0 (with D3) and a third one relaxed 530 random, grown and altered starts, and any that split or came within 4.3 Å of its periodic image was dropped. r²SCAN+rVV10 at 450 eV on a 1×1 k-mesh shifted off Γ began to relax 21 of their low structures, and went on with 8, of which 4 had the full settings. A potential also chose some of the relaxations' steps, but every structure here ends on DFT's own forces (at most 0.06 eV/Å, or 0.08 in the other relaxed methods). In rev-vdW-DF2 the lone adatom is a lower one, at another site or spin than the one that is printed, from a separate search for its diffusion in the same cell. The clusters had no such search, so that is left out of the agreement on the binding's sign.", "definitions": "A cluster is heaped if an atom sits on top of others, or stands over 1.2 Å above one and clearly further from the slab, so an upright one counts. Any other is called flat, and can be tilted, puckered or even three-dimensional. Either may be a saddle. One under which a bond of the slab has parted counts apart, as reacted. Reactions, alloying and defects weren't searched for. But for their difference, the energies are of the lower of flat and heaped, and a positive binding is a gain.", "known_errors": "This method missed our own marks against measurements. In r²SCAN+rVV10, dimers' binding on metals had a median error of 47% (0.09 eV; always guessing the measured median gives 34%), too strong in 6 of 14, with the right sign in 10 of 11 changes over 0.1 eV. Lone atoms' binding, nearly all on metals, had a median error of 26% (0.53 eV; always guessing the measured median gives 15%), too strong in 21 of 26, with the right sign in 48 of 62 changes over 0.1 eV. Whether the flat cluster of six is the lower gave the observed wetting in 50 of 59 pairs, and wrongly said 'wets' in 9 and 'does not wet' in 0, while guessing that metals alone are wetted gets 50. No nitride, silica or passivated face was among these. A search of twice the effort from another seed, on 25 random pairs of this sort, ended over 0.1 eV lower for 8 of 129 structures and as much higher for 1 (by at most 1.2 eV, or 11% of that one's binding against free atoms). It found 6 forms that the first hadn't, and missed 3. With a denser mesh (and a metal one layer thicker) or a wider sheet, the binding per atom of 12 clusters of four against free atoms moved by at most 0.09 eV (2%). Heaped less flat moved by at most 0.11 eV (10% of its mean size), but for one case whose new search missed the lowest heap, by 2.0 eV.", "note": "Its flat form's atoms differ in height by 0.9 Å, so that form isn't a level layer.", "energies_eV": {"heaped less flat, for the whole cluster (positive if flat is lower)": {"r²SCAN+rVV10": -1.06, "rev-vdW-DF2": -0.77}, "binding per atom, against lone adatoms": {"r²SCAN+rVV10": 2.93, "PBEsol": 3.11, "rev-vdW-DF2": 2.95}, "binding of the last atom, against a lone adatom": {"r²SCAN+rVV10": 3.63, "PBEsol": 3.71, "rev-vdW-DF2": 3.44}, "energy per atom over the bulk metal": {"r²SCAN+rVV10": 3.59, "PBEsol": 3.63, "rev-vdW-DF2": 3.44}, "binding per atom, against free atoms": {"r²SCAN+rVV10": 3.99, "PBEsol": 4.74, "rev-vdW-DF2": 4.27}, "binding against two clusters, of 3 and 2 atoms": {"r²SCAN+rVV10": 4.55, "PBEsol": 4.98, "rev-vdW-DF2": 4.55}}, "agreement_on_the_sign": {"heaped less flat, for the whole cluster (positive if flat is lower)": "all 2 methods agree", "binding per atom, against lone adatoms": "all 2 methods agree"}, "changes_of_form": ["In PBEsol the flat cluster became heaped."], "structures_in_r²SCAN+rVV10": {"surface_cell_ang": [[12.5, 0.0], [6.25, 10.82]], "flat": {"shape": "three-dimensional", "raised_atoms": 0, "distances_between_neighbours_ang": [2.25, 2.3, 2.31, 2.32, 2.37, 3.24, 3.3], "each_atom's_nearest_in_the_slab_ang": ["B 3.30", "B 3.40", "B 2.24, N 2.26", "B 3.00, N 3.19, N 3.42", "N 2.24, B 2.40"], "heights_over_the_clean_slab's_highest_atom_but_H_ang": [3.02, 3.11, 2.25, 2.78, 2.38], "largest_move_of_a_slab_atom_but_H_ang": 0.3, "bader_charge_e": -0.02, "atoms'_Hirshfeld_moments_muB": [0.2, -0.2, 0.5, -0.4, 0.9], "moment_of_the_cell_muB": 1.0, "highest_filled_and_lowest_empty_level_on_the_mesh_from_the_vacuum_eV": [-5.19, -4.53], "binding_within_the_cluster_lifted_off_and_frozen_eV": 17.16, "binding_of_that_frozen_cluster_to_the_slab_eV": 1.73, "distance_to_its_periodic_image_ang": 7.3, "atoms_from_its_middle_ang": ["Ir -1.06 -1.41 0.31", "Ir 0.85 -0.13 0.40", "Ir -2.29 0.40 -0.46", "Ir -0.43 1.75 0.07", "Ir 2.93 -0.61 -0.33"], "nearest_slab_atoms_ang": ["B -1.92 0.24 -2.66", "N 3.01 -1.18 -2.50", "N -3.21 0.98 -2.43", "B 3.01 0.30 -2.55", "B 4.29 -1.92 -2.53", "B 1.75 -1.91 -2.70", "N -1.98 -1.20 -2.95", "B -0.71 2.42 -2.84", "B -4.48 0.25 -2.51", "N -0.71 0.99 -3.01", "B -3.21 2.45 -2.55", "N 4.28 0.99 -2.60", "N 1.78 0.99 -2.89", "B -0.72 -1.91 -2.93", "B 0.53 0.27 -2.96"]}, "heaped": {"shape": "three-dimensional", "raised_atoms": 2, "distances_between_neighbours_ang": [2.33, 2.33, 2.37, 2.42, 2.42, 2.45], "each_atom's_nearest_in_the_slab_ang": ["B 3.86", "B 3.86", "N 2.29, B 2.30", "N 2.29, B 2.30", "B 2.17, N 2.39, N 2.39"], "heights_over_the_clean_slab's_highest_atom_but_H_ang": [3.62, 3.62, 2.21, 2.21, 2.01], "largest_move_of_a_slab_atom_but_H_ang": 0.37, "bader_charge_e": 0.0, "atoms'_Hirshfeld_moments_muB": [1.1, 1.1, 1.1, 1.1, 0.4], "moment_of_the_cell_muB": 5.0, "highest_filled_and_lowest_empty_level_on_the_mesh_from_the_vacuum_eV": [-4.74, -3.93], "binding_within_the_cluster_lifted_off_and_frozen_eV": 17.29, "binding_of_that_frozen_cluster_to_the_slab_eV": 2.66, "distance_to_its_periodic_image_ang": 9.2, "atoms_from_its_middle_ang": ["Ir 1.23 0.48 0.89", "Ir -1.23 0.48 0.89", "Ir -1.19 -1.38 -0.53", "Ir 1.19 -1.38 -0.53", "Ir 0.00 1.80 -0.72"], "nearest_slab_atoms_ang": ["B 0.00 1.28 -2.83", "N 1.26 -2.29 -2.62", "N -1.26 -2.29 -2.62", "B 1.24 -0.80 -2.75", "B -1.24 -0.80 -2.75", "N -1.25 2.06 -2.74", "N 1.25 2.06 -2.74", "B 0.00 -3.02 -2.59", "B -1.25 3.51 -2.71", "B 1.25 3.51 -2.70", "N 2.52 -0.10 -2.88", "N -2.51 -0.10 -2.88", "B -2.52 -3.01 -2.67", "B 2.52 -3.01 -2.67", "N 0.00 -0.13 -3.10", "N 0.00 4.23 -2.72", "B -2.52 1.33 -2.79", "B 2.52 1.33 -2.79"]}}, "lone_adatom": {"binding_against_the_free_atom_eV": {"r²SCAN+rVV10": 1.06, "PBEsol": 1.63, "rev-vdW-DF2": 1.32}, "in_r²SCAN+rVV10": {"each_atom's_nearest_in_the_slab_ang": ["B 2.40, B 2.42, B 2.42, N 2.46, N 2.46, N 2.46"], "heights_over_the_clean_slab's_highest_atom_but_H_ang": [1.91], "largest_move_of_a_slab_atom_but_H_ang": 0.08, "bader_charge_e": -0.05, "atoms'_Hirshfeld_moments_muB": [2.6], "moment_of_the_cell_muB": 3.0, "highest_filled_and_lowest_empty_level_on_the_mesh_from_the_vacuum_eV": [-5.12, -3.31]}}, "free_atom's_unpaired_electrons": {"r²SCAN+rVV10": 3.0, "PBEsol": 3.0, "rev-vdW-DF2": 3.0, "HSE06+D3(BJ)": 3.0}, "bulk_metal_cohesive_energy_eV": {"r²SCAN+rVV10": 7.58, "PBEsol": 8.38, "rev-vdW-DF2": 7.71}, "clean_slab_in_r²SCAN+rVV10": {"band_edges_from_the_vacuum_on_a_3x3_mesh_through_Gamma_eV": [-6.04, -0.84]}, "other_runs": "Those of the lone adatom, the clean slab and the other references are in this pair's record of two atoms, and each smaller cluster's in its own.", "run_times": ["relaxations with a learned potential, and not DFT, 5 runs (55 atoms): 1 to 19 s each on one shared H100.", "search for a cluster's structures on the learned potential PET-MAD-S v1.6.0 (55 atoms): 394 s on 8 vCPUs (AMD EPYC).", "search for a cluster's structures on the learned potential PET-OMat-S v1.0.0 (55 atoms): 390 s on 8 vCPUs (AMD EPYC).", "r²SCAN+rVV10 points of a first look at a cluster, in the DFT code, 6 runs (55 atoms): 60 to 152 s each on 8 vCPUs (AMD EPYC, Intel Xeon).", "r²SCAN+rVV10 points of a first look at a cluster (first steps chosen on PET-MAD-S v1.6.0, corrected to them), in the DFT code, 4 runs (55 atoms): 85 to 236 s each on 8 vCPUs (AMD EPYC, Intel Xeon).", "r²SCAN+rVV10 points of a first look at a cluster (first steps chosen on PET-OMat-S v1.0.0, corrected to them), in the DFT code, 11 runs (55 atoms): 74 to 216 s each on 8 vCPUs (AMD EPYC, Intel Xeon).", "r²SCAN+rVV10 points that relax a cluster (first steps chosen on PET-OMat-S v1.0.0, corrected to them), in the DFT code, 4 runs (55 atoms): 187 to 464 s each on 8 vCPUs (Intel Xeon).", "r²SCAN+rVV10 points that relax a cluster, in the DFT code, 2 runs (55 atoms): 97 to 150 s each on 8 vCPUs (AMD EPYC).", "r²SCAN+rVV10 points that relax a cluster (first steps chosen on PET-MAD-S v1.6.0, corrected to them), in the DFT code, 2 runs (55 atoms): 89 to 188 s each on 8 vCPUs (AMD EPYC, Intel Xeon).", "r²SCAN+rVV10 points that relax a cluster, with the search for lower states, in the DFT code, 2 runs (55 atoms): 315 to 354 s each on 16 vCPUs (AMD EPYC).", "r²SCAN+rVV10 points that relax a cluster, with the search for lower states (first steps chosen on PET-OMat-S v1.0.0, corrected to them), in the DFT code (55 atoms): 624 s on 16 vCPUs (AMD EPYC).", "r²SCAN+rVV10 points that relax a cluster, with the search for lower states (first steps chosen on PET-MAD-S v1.6.0, corrected to them), in the DFT code (55 atoms): 364 s on 16 vCPUs (AMD EPYC).", "PBEsol points that relax a cluster, with the search for lower states, in the DFT code, 2 runs (55 atoms): 52 to 265 s each on 16 vCPUs (AMD EPYC).", "rev-vdW-DF2 points that relax a cluster, with the search for lower states, in the DFT code (55 atoms): 267 s on 16 vCPUs (AMD EPYC).", "r²SCAN+rVV10 single points of a cluster lifted off its slab, with the search for lower states, in the DFT code, 2 runs (5 atoms): 207 to 512 s each on 8 vCPUs (AMD EPYC).", "PBEsol points that relax a cluster, with the search for lower states (first steps chosen on PET-MAD-S v1.6.0, corrected to them), in the DFT code (55 atoms): 177 s on 16 vCPUs (AMD EPYC).", "rev-vdW-DF2 points that relax a cluster, with the search for lower states (first steps chosen on PET-MAD-S v1.6.0, corrected to them), in the DFT code (55 atoms): 340 s on 16 vCPUs (Intel Xeon)."]}